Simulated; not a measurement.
{"material": "amorphous Si₅₆Al₂₅Y₁₉ oxynitride with 24% N", "family": "silicate, aluminate and oxynitride glasses", "design": {"Al": 25, "Mg": 0, "Sr": 0, "La": 0, "Y": 19, "Sc": 0, "Ta": 0, "Ti": 0, "nitrogen": 24}, "nominal_atomic_percent": {"Si": 21.63, "Al": 9.65, "Y": 7.34, "O": 46.65, "N": 14.73}, "method": "One small cell of this glass, which a learned potential quenched from the melt. r²SCAN in the DFT code relaxed the atoms without spin, in a cell whose volume the potential had set, and HSE06 was run on the result. A gap lies between a cell's highest filled and lowest empty levels at Γ, so tail and defect states count. The formation energy is from the elements' crystals and O₂ and N₂ molecules, with no correction. The quench is many orders of magnitude faster than any real melt's, and the glass has no hydrogen or pores, so a deposited film may be denser or lighter. This composition may crystallise, unmix or lose nitrogen when it is really melted.", "check_against_measurements": "None of these values has been checked against measurements.", "atoms_in_the_cell": {"Al": 8, "N": 12, "O": 39, "Si": 18, "Y": 6}, "shows_crystalline_order": false, "formation_energy_ev_per_atom": -2.645, "r2scan_gap_ev": 3.612, "hse06_gap_ev": 4.568, "relaxation": {"converged": true, "steps": 7, "energy_change_ev": -0.131, "largest_force_left_ev_per_angstrom": 0.052}, "structure_from_the_learned_potential": {"cubic_cell_side_angstrom": 10.197, "positions_angstrom": {"Al": [[5.204, 5.366, 6.444], [1.9, 1.1, 1.429], [5.945, 0.99, 10.026], [10.179, 2.912, 6.211], [7.653, 1.888, 7.622], [6.482, 4.09, 9.475], [9.74, 5.115, 3.702], [6.756, 5.2, 3.671]], "N": [[4.101, 8.155, 3.842], [5.258, 0.766, 4.033], [3.305, 8.607, 8.462], [1.088, 8.078, 3.753], [5.361, 5.823, 2.652], [2.132, 7.467, 5.901], [8.915, 3.149, 7.513], [0.502, 1.142, 6.054], [9.722, 8.495, 6.366], [0.943, 8.355, 0.721], [8.012, 0.999, 4.168], [4.281, 3.278, 2.966]], "O": [[9.511, 3.454, 4.468], [2.976, 5.082, 1.378], [6.81, 9.674, 9.982], [2.836, 0.982, 7.369], [4.437, 7.74, 1.042], [2.202, 0.592, 9.966], [0.355, 5.19, 2.061], [8.748, 2.395, 2.012], [6.273, 8.56, 2.921], [4.615, 6.937, 7.02], [5.203, 4.123, 0.437], [6.42, 1.806, 6.398], [9.182, 8.191, 9.296], [9.909, 6.212, 7.798], [6.6, 5.612, 5.373], [6.922, 2.302, 9.254], [0.717, 4.582, 9.543], [2.743, 2.305, 5.083], [4.68, 0.571, 8.95], [8.27, 5.731, 2.944], [6.184, 9.414, 5.617], [1.387, 2.822, 1.395], [5.892, 1.445, 1.514], [6.078, 4.673, 7.852], [6.995, 3.478, 3.696], [9.513, 0.527, 0.165], [7.532, 7.264, 7.611], [0.613, 9.794, 8.294], [9.892, 6.107, 5.126], [1.13, 4.148, 6.812], [0.729, 0.236, 2.425], [2.711, 9.955, 5.082], [8.007, 4.792, 10.055], [2.327, 6.139, 8.224], [1.984, 4.307, 3.684], [3.412, 0.858, 2.184], [9.047, 8.442, 2.213], [4.033, 4.536, 5.495], [8.379, 0.278, 7.465]], "Si": [[5.363, 9.266, 4.16], [1.709, 4.258, 2.064], [3.06, 7.382, 7.312], [0.486, 7.51, 5.315], [9.086, 7.666, 7.74], [8.31, 2.553, 3.577], [0.988, 5.125, 8.066], [0.078, 9.405, 9.794], [2.591, 8.445, 4.538], [9.893, 10.14, 6.942], [5.015, 7.472, 2.503], [2.199, 1.046, 5.903], [3.115, 0.107, 8.714], [4.721, 1.625, 2.665], [3.33, 3.624, 4.401], [6.614, 0.899, 5.095], [0.454, 8.84, 2.336], [4.562, 4.567, 1.832]], "Y": [[5.945, 8.816, 8.064], [8.992, 6.473, 0.965], [7.928, 0.103, 1.88], [2.695, 7.155, 0.087], [9.469, 2.945, 10.155], [8.073, 5.107, 6.888]]}}, "structure_relaxed_by_dft": {"cubic_cell_side_angstrom": 10.197, "positions_angstrom": {"Al": [[5.192, 5.343, 6.421], [1.929, 1.106, 1.424], [5.95, 0.964, 10.035], [10.19, 2.903, 6.259], [7.649, 1.886, 7.631], [6.477, 4.067, 9.457], [9.775, 5.094, 3.705], [6.769, 5.207, 3.662]], "N": [[4.109, 8.131, 3.861], [5.261, 0.763, 4.031], [3.321, 8.618, 8.444], [1.088, 8.1, 3.756], [5.402, 5.823, 2.603], [2.118, 7.468, 5.902], [8.906, 3.158, 7.541], [0.51, 1.139, 6.074], [9.713, 8.489, 6.38], [0.95, 8.366, 0.725], [8.003, 1.008, 4.174], [4.26, 3.268, 2.928]], "O": [[9.496, 3.472, 4.508], [2.992, 5.122, 1.381], [6.8, 9.642, 9.97], [2.857, 0.985, 7.35], [4.405, 7.791, 1.079], [2.225, 0.606, 9.958], [0.378, 5.188, 2.068], [8.748, 2.422, 2.028], [6.263, 8.561, 2.921], [4.578, 6.889, 7.04], [5.183, 4.121, 0.404], [6.403, 1.778, 6.426], [9.196, 8.176, 9.304], [9.869, 6.197, 7.776], [6.569, 5.645, 5.347], [6.936, 2.283, 9.273], [0.658, 4.653, 9.578], [2.725, 2.293, 5.047], [4.699, 0.549, 8.94], [8.304, 5.716, 2.941], [6.2, 9.413, 5.604], [1.419, 2.835, 1.384], [5.92, 1.428, 1.52], [6.099, 4.647, 7.819], [7.0, 3.49, 3.742], [9.494, 0.517, 0.167], [7.514, 7.261, 7.635], [0.622, 9.793, 8.299], [9.893, 6.107, 5.118], [1.132, 4.15, 6.852], [0.75, 0.245, 2.413], [2.717, 9.937, 5.076], [7.988, 4.782, 10.073], [2.283, 6.17, 8.24], [1.983, 4.329, 3.677], [3.447, 0.819, 2.143], [9.067, 8.458, 2.207], [4.014, 4.535, 5.468], [8.385, 0.282, 7.469]], "Si": [[5.354, 9.267, 4.164], [1.737, 4.266, 2.049], [3.039, 7.374, 7.314], [0.473, 7.517, 5.311], [9.066, 7.657, 7.753], [8.304, 2.557, 3.597], [0.959, 5.152, 8.085], [0.071, 9.411, 9.789], [2.597, 8.425, 4.543], [9.893, 10.136, 6.95], [5.024, 7.468, 2.51], [2.197, 1.028, 5.886], [3.128, 0.133, 8.701], [4.729, 1.604, 2.649], [3.321, 3.619, 4.376], [6.61, 0.885, 5.115], [0.463, 8.861, 2.334], [4.571, 4.566, 1.812]], "Y": [[5.899, 8.811, 8.084], [9.021, 6.452, 0.958], [7.956, 0.128, 1.903], [2.695, 7.186, 0.097], [9.452, 2.967, 10.141], [8.067, 5.103, 6.83]]}}, "run_times": ["a learned potential's quench at 7 K/ps in LAMMPS, 4 melts to a run, 4 runs (399 to 401 atoms): 3,061 to 3,170 s each on 4 vCPUs (Intel Xeon).", "a learned potential's quench of 6 small cells in LAMMPS (80 atoms): 251 s on 4 vCPUs (AMD EPYC).", "r²SCAN relaxation, 6 runs (80 to 83 atoms): 24 to 38 s each on 16 vCPUs (AMD EPYC, Intel Xeon).", "r²SCAN single point, 6 runs (80 to 83 atoms): 5 to 42 s each on 16 vCPUs (AMD EPYC, Intel Xeon).", "HSE06 single point, 6 runs (80 to 83 atoms): 13 to 46 s each on 16 vCPUs (AMD EPYC, Intel Xeon)."]}